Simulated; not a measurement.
{"property": "how strain changes a point defect's energies", "host": "β-Ga2O3", "formula": "Ga2O3", "defect": "Hf on a site of Ga", "symbol": "Hf_Ga", "method": "Plane-wave PAW DFT, in a supercell of 170 sites with one k-point away from Γ, Gaussian smearing of 0.01 eV and no symmetry, at 0 K and without vibrations, dispersion or spin–orbit coupling. Each charge starts from its own lowest site, structure and spin, which a search of many sites, rebonded shapes and random moves had found in r²SCAN and HSE06, without strain and with an older build. HSE06 relaxed the atoms to 0.005 eV/Å without strain, and to 0.01 at each strain of the series. DD-r²SCAN and r²SCAN each moved the atoms again, without strain. Each method has its own lattice and elastic constants, and its cutoff's middle is 510 eV in HSE06, 570 eV in DD-r²SCAN and 570 eV in r²SCAN. DD-r²SCAN is a dielectric-dependent global hybrid on r²SCAN, whose 26.5% of exact exchange is the inverse of r²SCAN's optical permittivity. G₀W₀ gives only the slope of the host's gap, on r²SCAN's orbitals and lattice and among 4×2×2 k-points, and warned that its gap or screening isn't converged. Each relaxed cell was searched for lower electronic states. A strained one starts from the unstrained structure and magnetic order, so another form may come lower under strain. Dipoles come from the stress less the perfect supercell's, averaged over the defect's own symmetry. Charged formation energies have Kumagai and Oba's correction, with r²SCAN's static permittivity and its slope in the strain. Their dipoles take the band edge's own slope, in place of the program's estimated offset.", "known_error": "Against measurements, and as a share of their mean size, HSE06 missed the volumes of 12 dopants in Si, Ge, GaAs and diamond by 20% on average, the pressure shifts of 16 levels in Si, Ge, GaAs and InP by 19%, and the traceless dipoles of 6 defects in Si and diamond by 26%, with every clear sign right. Most of those levels' shifts are largely the band's own. No other host was checked, and so no oxide or nitride.", "definitions": "Strain and stress are positive in tension. The conventional cell's a lies along x and its b in the plane of x and y, and tensors are listed as xx, yy, zz, yz, xz and xy. The elastic dipole is minus the formation energy's slope in the strain, with the atoms' chemical potentials fixed. The relaxation volume is that energy's slope in the pressure, where 1 Å³ is 6.24 meV/GPa. It's the crystal's change of volume at a fixed number of sites. An atom's listed neighbours are only its nearest, and may leave out bonds that are over about a tenth longer. A charged defect's values depend on where its electrons go, and have the Fermi level tied to the valence band's top unless they name the conduction band. Where a strain splits either edge, dipoles and slopes take its mean, while the series takes the highest valence state and the lowest conduction one. Under biaxial strain the crystal is a film on the named plane with a free face, and under uniaxial stress a bar along the named direction with free sides, both by linear elasticity. The values hold only for the printed form and its copies under the host's symmetry. Any form on an unlike site or along an unlike bond wasn't strained, though it can lie close in energy and have slopes of the other sign.", "notes": [], "host_crystal": {"space_group": "C2/m", "a_b_c_Å": {"HSE06": [12.279, 3.042, 5.808], "DD-r²SCAN": [12.163, 3.017, 5.77], "r²SCAN": [12.256, 3.04, 5.809]}, "β_in_HSE06_degrees": 103.8, "volume_per_atom_Å3": {"HSE06": 10.53, "DD-r²SCAN": 10.28, "r²SCAN": 10.51}, "bulk_modulus_GPa": {"HSE06": 181, "DD-r²SCAN": 197, "r²SCAN": 181}, "elastic_constants_in_HSE06_GPa": {"C11": 246, "C12": 127, "C13": 135, "C15": -19, "C22": 357, "C23": 81, "C25": 14, "C33": 358, "C35": 8, "C44": 52, "C46": 18, "C55": 76, "C66": 99}, "band_gap_eV": {"HSE06": 4.19, "DD-r²SCAN": 5.74, "r²SCAN": 3.02}, "gap_under_pressure_meV_per_GPa": {"HSE06": 46.3, "DD-r²SCAN": 44.7, "r²SCAN": 45.0, "G₀W₀": 53.8}, "dipole_to_add_per_unit_charge_for_the_conduction_band_in_HSE06_eV": [8.4, 7.8, 9.0, 0.0, -0.6, 0.0]}, "states": [{"charge": 1, "net_spin_μB": 0, "structure_in_HSE06": {"point_group_within_0.1_Å": "m", "in_words": "One Hf has 6 O at 2.02 to 2.15 Å, and lies on a site of Ga, which in the perfect crystal has 6 neighbours at a mean 2.00 Å.", "nearest_atoms_Å": ["Hf 0.00 0.00 0.00", "O -2.01 0.00 -0.30", "O 0.35 1.60 -1.17", "O 0.35 -1.60 -1.17", "O 1.97 0.00 0.73", "O -0.15 -1.54 1.49", "O -0.15 1.54 1.49"]}, "Bader_charges_and_volumes_in_HSE06": "Hf +2.78 e and 9.7 Å³; the perfect host's Ga +2.01 e and 7.7 Å³; the perfect host's O -1.34 e and 12.4 Å³", "elastic_dipole_eV": {"HSE06": [8.0, 10.3, 9.2, 0.0, 0.4, 0.0], "DD-r²SCAN": [8.9, 11.5, 10.0, 0.0, 0.5, 0.0], "r²SCAN": [7.6, 10.0, 8.9, 0.0, 0.2, 0.0]}, "relaxation_volume_Å3": {"HSE06": 8.0, "DD-r²SCAN": 8.1, "r²SCAN": 7.7}, "relaxation_volume_with_the_Fermi_level_at_the_conduction_band_Å3": {"HSE06": 15.4, "DD-r²SCAN": 15.2, "r²SCAN": 14.9}, "slopes_of_the_formation_energy": {"meV_per_%_of_biaxial_strain": {"(0 0 1)": {"HSE06": -127, "DD-r²SCAN": -142, "r²SCAN": -120}}, "meV_per_%_of_strain_under_uniaxial_stress": {"[1 0 0]": {"HSE06": -22, "DD-r²SCAN": -25, "r²SCAN": -18}}}}], "agreement_of_the_methods": "Each of the defect's volumes and slopes has 3 methods. Of the 4 that aren't close to zero, they agree on every sign, and their range is a median 10% of the largest size.", "series_in_HSE06": {"hydrostatic_pressure": {"volume_change_%": [-1.5, 0.0, 1.5], "pressure_GPa": [2.8, 0.0, -2.63], "band_gap_eV": [4.316, 4.19, 4.065], "charge_+1": {"change_in_formation_energy_meV": [137, 0, -133], "the_same_at_the_conduction_band_meV": [263, 0, -259], "mean_distance_from_Hf_to_its_6_nearest_O_Å": [2.072, 2.078, 2.084]}}, "biaxial_strain_on_(0 0 1)": {"strain_%": [-2.0, -1.0, 0.0, 1.0, 2.0], "stress_GPa": [-7.17, -3.62, 0.0, 3.62, 7.17], "volume_change_per_unit_strain": 1.39, "band_gap_eV": [4.386, 4.293, 4.19, 4.038, 3.861], "rise_of_the_valence_top_beyond_its_mean_slope_meV": [-2, -1, 0, 41, 98], "charge_+1": {"change_in_formation_energy_meV": [251, 127, 0, -86, -152], "the_same_at_the_conduction_band_meV": [447, 230, 0, -238, -481], "mean_distance_from_Hf_to_its_6_nearest_O_Å": [2.065, 2.071, 2.078, 2.084, 2.091]}}, "uniaxial_stress_along_[1 0 0]": {"strain_%": [-1.0, 0.0, 1.0], "stress_GPa": [-1.6, 0.0, 1.59], "volume_change_per_unit_strain": 0.39, "band_gap_eV": [4.221, 4.19, 4.157], "charge_+1": {"change_in_formation_energy_meV": [21, 0, -18], "the_same_at_the_conduction_band_meV": [52, 0, -52], "mean_distance_from_Hf_to_its_6_nearest_O_Å": [2.077, 2.078, 2.079]}}}, "run_times": ["HSE06 relaxation and search for lower states of the perfect supercell, in the DFT code (170 atoms): 29 s on one H200.", "HSE06 relaxation and search for lower states, in the DFT code (170 atoms): 29 s on one H200.", "HSE06 relaxations and searches for lower states under strain of the perfect supercell, in the DFT code, 2 runs (170 atoms): 53 to 57 s each on one H200.", "HSE06 relaxations and searches for lower states under strain of the perfect supercell, in the DFT code (170 atoms): 91 s on one H100.", "HSE06 relaxations and searches for lower states under strain, in the DFT code (170 atoms): 176 s on one H200.", "DD-r²SCAN relaxation and search for lower states of the perfect supercell, in the DFT code (170 atoms): 42 s on one H200.", "DD-r²SCAN relaxation and search for lower states, in the DFT code (170 atoms): 39 s on one H200.", "r²SCAN relaxation and search for lower states of the perfect supercell, in the DFT code (170 atoms): 139 s on 8 vCPUs (AMD EPYC).", "r²SCAN relaxation and search for lower states, in the DFT code (170 atoms): 272 s on 8 vCPUs (Intel Xeon)."]}